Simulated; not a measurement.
{"subject": "Diffusion of S in place of Ni, with one Ni vacancy, along the Σ5 (310)[001] symmetric tilt boundary of NiAl (CsCl type)", "series": ["Vacancies, alone or with a guest, diffusing along the Σ5 (310)[001] symmetric tilt boundary of NiAl (CsCl type), in which the moving element changes", "Diffusion of S in place of Ni, with one Ni vacancy, along grain boundaries of NiAl (CsCl type), in which the boundary changes"], "method": "Plane-wave PAW r²SCAN, at a cutoff of 480 eV, with no spin–orbit coupling, zero-point energy, tunnelling or entropy. The periodic cell has 168 sites and one defect, 8.6 Å from its images. Its size is fixed, as are the atoms at its second boundary, 13.1 Å away. The perfect crystal's cell has 128 sites, and meshes that are about as dense. A learned potential proposed the defect's forms and the hops between them, some of several atoms at once, within about 4.5 Å of the boundary. An optimiser of ours then relaxed on r²SCAN's forces the forms that might be lowest, and the forms and saddles of the lowest routes, aiming at 0.03 eV/Å, on 5 k-points and with a Gaussian smearing of 0.25 eV. Those runs had no spin. It passed by those of the host's hops that the potential, corrected by the case's DFT results, put about 0.3 eV or more under their route's top. For some lesser hop it found only a path that stays under the route's top, and no saddle. Hops in which atoms pass from site to site in a ring round the cell, or that take an antisite about half its width from the rest of the defect, were left out. Each relaxed hop was traced from end to end, in steps that move no atom by more than about 1 Å, so a short one may have no points but its ends and its top. No frequencies were calculated. Each energy is a single point on 28 k-points, with a search for lower electronic states, extrapolated from a smearing of 0.15 eV. There the program solves a few k-points and interpolates to the rest, and the search's trials take a coarser mesh. The other methods are such single points on r²SCAN's deciding structures, on 28 k-points, scaled to their own volume of NiAl: PBEsol (360 eV, lengths × 0.9993) and RPBE (360 eV, lengths × 1.0186). Lengths, charges and moments are r²SCAN's. A route is a chain of hops that carries S on without end, at least partly along the named direction, and its migration barrier is its highest point over that defect's lowest form. A guest and its vacancy or extra atom travel together, within about half the cell's width, so routes on which they part are left out. Of the host's atoms only Ni was sent from site to site, so forms and routes with antisites weren't sought, though any that turned up count. They could raise or lower the barrier. Each migration barrier counts from the lowest state in its own cell, so where the boundary binds the mover it can have a higher one than the crystal and still carry more.", "known_errors": "In random cases without a gap, a second search, twice as hard and on another potential, changed the easiest direction's value by 0.03 eV on average (2% of the mean value), and by over 0.1 eV in 4 of 32, and the other direction's by 0.02 eV on average (1% of the mean value), and by over 0.1 eV in 3 of 32. In tests, mostly of metals' grain boundaries, a new search in a cell of about twice the area changed the easiest direction's value by 0.15 eV on average (8% of the mean value), and by over 0.1 eV in 7 of 12, and the other direction's by 0.13 eV on average (6% of the mean value), and by over 0.1 eV in 3 of 11. One ordered boundary or interface at 0 K isn't a real one, which is more disordered and has many routes. ", "lab_check": "Too few measurements could be compared to pass or fail our migration barriers in conducting compounds. The mean error of r²SCAN was 1.56 eV for 3 loosely measured activation energies of guests in films of TiN (205% of their size, with all of ours too high). Such measurements disagree widely, and a film may have open gaps between its grains.", "clean_boundary": {"method": "r²SCAN", "crystal": "CsCl type", "sigma": 5, "disorientation_deg": 36.87, "energy_J_m2": 1.22, "excess_volume_A": 0.39, "work_of_separation_J_m2": 3.52, "roomiest_hole_radius_A": 2.18, "roomiest_hole_radius_in_the_bulk_A": 1.6, "repeat_in_coincidence_cells": 1, "found_by": "A search of 664 trials on interatomic potentials, ranked by the learned PET-MAD, varied the grains' slide, the boundary's number of atoms and its repeat, at the crystal's composition. r²SCAN relaxed the lowest candidates, and this is the lowest of those that ended soundly, or the simplest that ties with it."}, "doubts": ["At the boundary a lone Ni vacancy's lowest route passes through antisites in r²SCAN. Those weren't sought systematically beside the guest, so the guest's barrier may be too high, and its values don't compare with that vacancy's."], "in_the_perfect_crystal": [{"defect": "S in place of Ni, with one Ni vacancy", "searched": {"PET-MAD": {"starts": 20, "forms": 8, "paths": 120}, "r²SCAN": {"forms": 2, "paths": 4, "further_tops_looked_at": 3}}, "forms": [{"form": "A", "S": {"neighbours_A": {"Al": [2.38, 2.38, 2.38, 2.38]}, "next_atom_beyond_those_A": 2.77, "Voronoi_volume_A3": 13.5, "from_the_nearest_Ni_site_A": 0.43, "Bader_charge_e": -1.9}, "emptiest_Ni_site_before_it_was_emptied": {"neighbours_A": {"Al": [2.48, 2.48, 2.48, 2.48, 2.48, 2.48, 2.48, 2.48], "Ni": [2.86, 2.86, 2.86, 2.86, 2.86, 2.86]}, "next_atom_beyond_those_A": 4.05, "Voronoi_volume_A3": 11.7}, "nearest_atom_to_that_site_now_A": 2.42, "S_to_that_A": 2.44, "over_the_lowest_form_eV": {"r²SCAN": 0.0}}, {"form": "B", "S": {"neighbours_A": {"Al": [2.42, 2.44, 2.54, 2.54, 2.56, 2.57, 2.71, 2.74], "Ni": [2.79, 2.8, 2.92, 2.97, 3.1, 3.11]}, "next_atom_beyond_those_A": 3.83, "Voronoi_volume_A3": 12.8, "from_the_nearest_Ni_site_A": 0.22, "Bader_charge_e": -1.77}, "emptiest_Ni_site_before_it_was_emptied": {"neighbours_A": {"Al": [2.48, 2.48, 2.48, 2.48, 2.48, 2.48, 2.48, 2.48], "Ni": [2.86, 2.86, 2.86, 2.86, 2.86, 2.86]}, "next_atom_beyond_those_A": 4.05, "Voronoi_volume_A3": 11.7}, "nearest_atom_to_that_site_now_A": 2.36, "S_to_that_A": 4.27, "over_the_lowest_form_eV": {"r²SCAN": 0.31}}], "main_hops": [{"hop": 1, "between_forms": ["A", "A"], "atoms_that_move_A": [["S", 2.01]], "S_at_the_top": {"neighbours_A": {"Al": [2.23, 2.23, 2.23, 2.24]}, "next_atom_beyond_those_A": 3.3, "Voronoi_volume_A3": 15.5, "Bader_charge_e": -1.84}, "top_over_its_two_ends_eV": {"r²SCAN": [0.7, 0.7]}, "top_over_the_lowest_form_eV": {"r²SCAN": 0.7}}, {"hop": 2, "between_forms": ["B", "A"], "atoms_that_move_A": [["Ni", 2.94]], "Ni_at_the_top": {"neighbours_A": {"S": [2.22], "Al": [2.23, 2.26, 2.31, 2.35]}, "next_atom_beyond_those_A": 2.95, "Voronoi_volume_A3": 14.7}, "top_over_its_two_ends_eV": {"r²SCAN": [2.37, 2.67]}, "top_over_the_lowest_form_eV": {"r²SCAN": 2.67}}], "lowest_route_in_any_direction": {"hops_in_a_repeat": 7, "repeat_A": 2.86, "highest_hop": 2, "migration_barrier_eV": {"r²SCAN": 2.67, "PBEsol": 2.5, "RPBE": 2.31}}}], "at_the_boundary": [{"defect": "S in place of Ni, with one Ni vacancy", "searched": {"PET-MAD": {"starts": 91, "forms": 136, "paths": 530}, "r²SCAN": {"forms": 20, "paths": 14, "further_tops_looked_at": 9}}, "forms": [{"form": "A", "S": {"height_A": 0.0, "neighbours_A": {"Ni": [2.31, 2.31, 2.48], "Al": [2.4, 2.41, 2.6]}, "next_atom_beyond_those_A": 2.99, "Voronoi_volume_A3": 16.0, "from_the_nearest_Ni_site_A": 1.68}, "emptiest_Ni_site_before_it_was_emptied": {"height_A": 1.18, "neighbours_A": {"Ni": [2.36, 2.74, 2.75, 2.86, 2.86], "Al": [2.41, 2.41, 2.44, 2.44, 2.59, 2.59]}, "next_atom_beyond_those_A": 3.1, "Voronoi_volume_A3": 12.6}, "nearest_atom_to_that_site_now_A": 1.68, "S_to_that_A": 1.68, "over_the_lowest_form_eV": {"r²SCAN": 0.0}}, {"form": "B", "S": {"height_A": 0.0, "neighbours_A": {"Ni": [2.16, 2.16, 2.44, 2.45], "Al": [2.32, 2.32]}, "next_atom_beyond_those_A": 2.83, "Voronoi_volume_A3": 13.6, "from_the_nearest_Ni_site_A": 2.08}, "emptiest_Ni_site_before_it_was_emptied": {"height_A": 1.18, "neighbours_A": {"Ni": [2.36, 2.74, 2.75, 2.86, 2.86], "Al": [2.41, 2.41, 2.44, 2.44, 2.59, 2.59]}, "next_atom_beyond_those_A": 3.1, "Voronoi_volume_A3": 12.6}, "nearest_atom_to_that_site_now_A": 2.08, "S_to_that_A": 2.08, "over_the_lowest_form_eV": {"r²SCAN": 0.23}}, {"form": "C", "S": {"height_A": 0.12, "neighbours_A": {"Ni": [2.13, 2.23, 2.29, 2.34, 2.52], "Al": [2.31, 2.4]}, "next_atom_beyond_those_A": 2.91, "Voronoi_volume_A3": 12.4, "from_the_nearest_Ni_site_A": 1.86}, "emptiest_Ni_site_before_it_was_emptied": {"height_A": 1.18, "neighbours_A": {"Ni": [2.36, 2.74, 2.75, 2.86, 2.86], "Al": [2.41, 2.41, 2.44, 2.44, 2.59, 2.59]}, "next_atom_beyond_those_A": 3.1, "Voronoi_volume_A3": 12.6}, "nearest_atom_to_that_site_now_A": 2.21, "S_to_that_A": 4.38, "over_the_lowest_form_eV": {"r²SCAN": 0.78}}, {"form": "D", "S": {"height_A": 0.01, "neighbours_A": {"Ni": [2.14, 2.24, 2.27, 2.39, 2.8], "Al": [2.39, 2.39, 2.73]}, "next_atom_beyond_those_A": 3.34, "Voronoi_volume_A3": 12.4, "from_the_nearest_Ni_site_A": 1.79}, "emptiest_Ni_site_before_it_was_emptied": {"height_A": 1.18, "neighbours_A": {"Ni": [2.36, 2.74, 2.75, 2.86, 2.86], "Al": [2.41, 2.41, 2.44, 2.44, 2.59, 2.59]}, "next_atom_beyond_those_A": 3.1, "Voronoi_volume_A3": 12.6}, "nearest_atom_to_that_site_now_A": 2.2, "S_to_that_A": 4.22, "host_atoms_well_off_their_sites": 1, "over_the_lowest_form_eV": {"r²SCAN": 0.91}}, {"form": "E", "S": {"height_A": 1.46, "neighbours_A": {"Al": [2.23, 2.25, 2.33]}, "next_atom_beyond_those_A": 2.69, "Voronoi_volume_A3": 16.3, "from_the_nearest_Ni_site_A": 1.05}, "emptiest_Ni_site_before_it_was_emptied": {"height_A": 2.01, "neighbours_A": {"Al": [2.45, 2.45, 2.46, 2.46, 2.52, 2.52, 2.6, 2.6], "Ni": [2.75, 2.85, 2.86, 2.86, 2.96]}, "next_atom_beyond_those_A": 3.97, "Voronoi_volume_A3": 12.3}, "nearest_atom_to_that_site_now_A": 2.04, "S_to_that_A": 2.04, "over_the_lowest_form_eV": {"r²SCAN": 1.45}}, {"form": "F", "S": {"height_A": 1.4, "neighbours_A": {"Al": [2.24, 2.4, 2.41, 2.78], "Ni": [2.29, 2.59]}, "next_atom_beyond_those_A": 2.83, "Voronoi_volume_A3": 14.1, "from_the_nearest_Ni_site_A": 0.96}, "emptiest_Ni_site_before_it_was_emptied": {"height_A": 2.97, "neighbours_A": {"Al": [2.41, 2.41, 2.44, 2.44, 2.5, 2.5, 2.53, 2.53], "Ni": [2.76, 2.86, 2.86, 2.87, 2.96, 3.06]}, "next_atom_beyond_those_A": 3.98, "Voronoi_volume_A3": 11.7}, "nearest_atom_to_that_site_now_A": 2.03, "S_to_that_A": 3.88, "over_the_lowest_form_eV": {"r²SCAN": 1.57}}, {"form": "G", "S": {"height_A": 2.69, "neighbours_A": {"Ni": [2.22, 2.22, 2.25], "Al": [2.31, 2.34, 2.56]}, "next_atom_beyond_those_A": 3.03, "Voronoi_volume_A3": 13.2, "from_the_nearest_Ni_site_A": 2.0}, "emptiest_Ni_site_before_it_was_emptied": {"height_A": 2.01, "neighbours_A": {"Al": [2.45, 2.45, 2.46, 2.46, 2.52, 2.52, 2.6, 2.6], "Ni": [2.75, 2.85, 2.86, 2.86, 2.96]}, "next_atom_beyond_those_A": 3.97, "Voronoi_volume_A3": 12.3}, "nearest_atom_to_that_site_now_A": 2.23, "S_to_that_A": 6.03, "host_atoms_well_off_their_sites": 1, "over_the_lowest_form_eV": {"r²SCAN": 1.69}}, {"form": "H", "S": {"height_A": 2.68, "neighbours_A": {"Ni": [2.2, 2.22, 2.23], "Al": [2.32, 2.34, 2.62]}, "next_atom_beyond_those_A": 3.08, "Voronoi_volume_A3": 13.3, "from_the_nearest_Ni_site_A": 2.03}, "emptiest_Ni_site_before_it_was_emptied": {"height_A": 0.0, "neighbours_A": {"Al": [2.55, 2.55, 2.55, 2.55, 2.56, 2.56, 2.56, 2.56], "Ni": [2.86, 2.86, 3.06, 3.06, 3.1, 3.1]}, "next_atom_beyond_those_A": 4.09, "Voronoi_volume_A3": 13.4}, "nearest_atom_to_that_site_now_A": 2.37, "S_to_that_A": 5.04, "host_atoms_well_off_their_sites": 1, "over_the_lowest_form_eV": {"r²SCAN": 1.87}}], "main_hops": [{"hop": 1, "between_forms": ["C", "B"], "atoms_that_move_A": [["S", 2.64]], "S_at_the_top": {"height_A": 0.61, "neighbours_A": {"Ni": [2.09, 2.29, 2.65], "Al": [2.33, 2.49]}, "next_atom_beyond_those_A": 2.94, "Voronoi_volume_A3": 14.1}, "top_over_its_two_ends_eV": {"r²SCAN": [0.4, 0.96]}, "top_over_the_lowest_form_eV": {"r²SCAN": 1.18}}, {"hop": 2, "between_forms": ["D", "A"], "atoms_that_move_A": [["Ni", 2.28]], "Ni_at_the_top": {"height_A": 0.57, "neighbours_A": {"Al": [2.25, 2.48, 2.52, 2.72], "Ni": [2.28, 2.65], "S": [2.81]}, "next_atom_beyond_those_A": 2.97, "Voronoi_volume_A3": 14.6}, "top_over_its_two_ends_eV": {"r²SCAN": [0.58, 1.49]}, "top_over_the_lowest_form_eV": {"r²SCAN": 1.49}}, {"hop": 3, "between_forms": ["F", "E"], "atoms_that_move_A": [["Ni", 3.01], ["S", 1.22]], "S_at_the_top": {"height_A": 1.57, "neighbours_A": {"Ni": [2.19], "Al": [2.25, 2.28, 2.31, 2.64]}, "next_atom_beyond_those_A": 3.05, "Voronoi_volume_A3": 15.8}, "top_over_its_two_ends_eV": {"r²SCAN": [2.42, 2.54]}, "top_over_the_lowest_form_eV": {"r²SCAN": 3.99}}, {"hop": 4, "between_forms": ["H", "G"], "atoms_that_move_A": [["Ni", 3.83]], "Ni_at_the_top": {"height_A": 0.53, "neighbours_A": {"Al": [2.23, 2.25, 2.28]}, "next_atom_beyond_those_A": 2.62, "Voronoi_volume_A3": 15.2}, "top_over_its_two_ends_eV": {"r²SCAN": [2.2, 2.37]}, "top_over_the_lowest_form_eV": {"r²SCAN": 4.07}}], "lowest_route_along_[001]": {"hops_in_a_repeat": 7, "repeat_A": {"[001]": 2.86, "[1-30]": 0.0}, "highest_hop": 2, "migration_barrier_eV": {"r²SCAN": 1.49, "PBEsol": 1.35, "RPBE": 1.25}}, "lowest_route_along_[1-30]": {"hops_in_a_repeat": 21, "repeat_A": {"[001]": 0.0, "[1-30]": 9.06}, "highest_hop": 4, "migration_barrier_eV": {"r²SCAN": 4.07, "PBEsol": 3.76, "RPBE": 3.41}}}], "result": {"in the perfect crystal": {"migration_barrier_eV": {"r²SCAN": 2.67, "PBEsol": 2.5, "RPBE": 2.31}}, "along [001]": {"migration_barrier_eV": {"r²SCAN": 1.49, "PBEsol": 1.35, "RPBE": 1.25}}, "along [1-30]": {"migration_barrier_eV": {"r²SCAN": 4.07, "PBEsol": 3.76, "RPBE": 3.41}}, "segregation_energy_eV_negative_if_bound": {"r²SCAN": -2.39, "PBEsol": -2.15, "RPBE": -1.95}, "easiest_top_over_the_lowest_state_in_the_perfect_crystal_eV": {"r²SCAN": -0.9, "PBEsol": -0.8, "RPBE": -0.7}, "easiest_direction_less_the_perfect_crystal_eV": {"r²SCAN": -1.18, "PBEsol": -1.15, "RPBE": -1.06}, "agreement": "The methods agree on the sign. In r²SCAN, PBEsol and RPBE the migration barrier is lower along the boundary. They span 0.12 eV, or 10% of the largest.", "with_the_segregation_energy_counted": {"about": "That difference plus the segregation energy is the change in the activation energy of the flux that this defect carries, while it's dilute and in equilibrium with the perfect crystal. A strongly bound one soon fills its sites, and then gains less. Another defect may carry more.", "easiest_direction_less_the_perfect_crystal_eV": {"r²SCAN": -3.57, "PBEsol": -3.3, "RPBE": -3.01}, "agreement": "The methods agree on the sign. In r²SCAN, PBEsol and RPBE that flux has a lower activation energy along the boundary. They span 0.56 eV, or 16% of the largest."}, "log10_rates": {"about": "The common logarithm of (kT/h) exp(−E/kT), per second, with that migration barrier as E. The prefactor is assumed, and entropies and correlation are left out, so it may be off by a few powers of ten. It's for a defect that is already there.", "at_100_C": {"easiest direction": {"r²SCAN": -7.2, "PBEsol": -5.3, "RPBE": -4.0, "spread": 3.2}, "perfect crystal": {"r²SCAN": -23.2, "PBEsol": -20.9, "RPBE": -18.3, "spread": 4.9}}, "at_400_C": {"easiest direction": {"r²SCAN": 2.0, "PBEsol": 3.0, "RPBE": 3.8, "spread": 1.8}, "perfect crystal": {"r²SCAN": -6.8, "PBEsol": -5.6, "RPBE": -4.1, "spread": 2.7}}}}, "structures": {"of": "S in place of Ni, with one Ni vacancy, at the boundary, relaxed in r²SCAN", "cell_A": [[8.5913, 0.0, 0.0], [0.0, 9.056, 0.0], [0.0, 0.0, 26.1439]], "boundary_at_z_A": 13.07, "symbols": "Al Al Al Al Al Al Al Al Al Al Al Al Al Al Al Ni Ni Ni Ni Ni Ni Ni Ni Ni Al Al Al Al Al Al Al Al Al Al Al Al Al Al Al Al Al Al Al Al Al Al Al Al Al Al Al Al Al Al Al Al Al Al Al Al Al Al Al Al Al Al Al Al Al Al Al Al Al Al Al Al Al Al Al Al Al Al Al Al Al Al Al Al Al Al Al Al Al Ni Ni Ni Ni Ni Ni Ni Ni Ni Ni Ni Ni Ni Ni Ni Ni Ni Ni Ni Ni Ni Ni Ni Ni Ni Ni Ni Ni Ni Ni Ni Ni Ni Ni Ni Ni Ni Ni Ni Ni Ni Ni Ni Ni Ni Ni Ni Ni Ni Ni Ni Ni Ni Ni Ni Ni Ni Ni Ni Ni Ni Ni Ni Ni Ni Ni Ni Ni Ni Ni Ni Ni Ni S", "lowest_form_A": [[1.43, 5.4, 0.0], [1.43, 2.71, 1.27], [1.43, 0.0, 1.85], [1.43, 0.0, 24.29], [1.43, 2.71, 24.87], [4.3, 5.4, 0.0], [4.3, 2.71, 1.27], [4.3, 0.0, 1.85], [4.3, 0.0, 24.29], [4.3, 2.71, 24.87], [7.16, 5.4, 0.0], [7.16, 2.71, 1.27], [7.16, 0.0, 1.85], [7.16, 0.0, 24.29], [7.16, 2.71, 24.87], [0.0, 1.01, 0.0], [0.0, 7.2, 1.18], [0.0, 7.2, 24.96], [2.86, 1.01, 0.0], [2.86, 7.2, 1.18], [2.86, 7.2, 24.96], [5.73, 1.01, 0.0], [5.73, 7.2, 1.18], [5.73, 7.2, 24.96], [1.43, 6.34, 2.92], [1.43, 3.62, 3.85], [1.43, 0.89, 4.73], [1.44, 7.26, 5.59], [1.43, 4.52, 6.54], [1.44, 1.79, 7.47], [1.44, 8.16, 8.32], [1.44, 5.43, 9.22], [1.39, 2.68, 10.25], [1.46, 9.08, 11.19], [1.46, 6.37, 11.8], [1.46, 3.66, 13.08], [1.46, 6.37, 14.35], [1.46, 9.08, 14.96], [1.39, 2.68, 15.89], [1.44, 5.43, 16.92], [1.44, 8.16, 17.83], [1.44, 1.79, 18.68], [1.43, 4.52, 19.6], [1.44, 7.26, 20.56], [1.43, 0.89, 21.41], [1.43, 3.62, 22.3], [1.43, 6.34, 23.23], [4.3, 6.34, 2.92], [4.3, 3.62, 3.85], [4.3, 0.89, 4.73], [4.3, 7.27, 5.59], [4.29, 4.52, 6.54], [4.3, 1.8, 7.47], [4.3, 8.18, 8.32], [4.29, 5.42, 9.22], [4.3, 2.73, 10.15], [4.28, 9.03, 11.17], [4.28, 6.33, 11.8], [4.32, 3.66, 13.08], [4.28, 6.33, 14.35], [4.28, 9.03, 14.98], [4.3, 2.73, 16.0], [4.29, 5.42, 16.93], [4.3, 8.18, 17.83], [4.3, 1.8, 18.67], [4.29, 4.52, 19.6], [4.3, 7.27, 20.56], [4.3, 0.89, 21.41], [4.3, 3.62, 22.3], [4.3, 6.34, 23.23], [7.16, 6.34, 2.92], [7.16, 3.62, 3.85], [7.16, 0.89, 4.73], [7.16, 7.26, 5.59], [7.17, 4.52, 6.54], [7.16, 1.79, 7.47], [7.16, 8.15, 8.31], [7.17, 5.44, 9.22], [7.19, 2.71, 10.17], [7.15, 9.02, 11.06], [7.14, 6.38, 11.79], [7.19, 3.78, 13.08], [7.14, 6.38, 14.36], [7.16, 9.02, 15.09], [7.19, 2.71, 15.98], [7.17, 5.44, 16.93], [7.16, 8.15, 17.84], [7.16, 1.79, 18.68], [7.17, 4.52, 19.6], [7.16, 7.26, 20.56], [7.16, 0.9, 21.41], [7.16, 3.62, 22.3], [7.16, 6.34, 23.23], [0.0, 4.57, 2.01], [-0.0, 1.77, 2.96], [0.0, 8.18, 3.74], [0.0, 5.44, 4.73], [0.0, 2.7, 5.67], [0.0, 0.0, 6.53], [0.01, 6.36, 7.39], [0.02, 3.6, 8.38], [0.02, 0.87, 9.28], [0.02, 7.3, 10.12], [0.0, 4.53, 11.08], [-0.0, 8.01, 13.07], [0.0, 4.53, 15.08], [0.02, 7.3, 16.03], [0.02, 0.87, 16.86], [0.02, 3.6, 17.77], [0.01, 6.36, 18.76], [0.0, 0.0, 19.61], [0.0, 2.7, 20.47], [0.0, 5.44, 21.42], [0.0, 8.18, 22.4], [0.0, 1.77, 23.18], [0.0, 4.57, 24.14], [2.86, 4.57, 2.01], [2.86, 1.77, 2.96], [2.87, 8.18, 3.74], [2.86, 5.44, 4.73], [2.86, 2.7, 5.67], [2.87, 0.0, 6.52], [2.87, 6.35, 7.39], [2.84, 3.6, 8.37], [2.85, 0.91, 9.32], [2.88, 7.28, 10.07], [2.84, 4.47, 11.07], [2.94, 1.85, 11.9], [2.83, 8.13, 13.08], [2.94, 1.85, 14.25], [2.84, 4.47, 15.08], [2.88, 7.28, 16.08], [2.86, 0.91, 16.83], [2.84, 3.6, 17.78], [2.87, 6.35, 18.76], [2.87, 0.0, 19.63], [2.86, 2.7, 20.48], [2.86, 5.44, 21.41], [2.87, 8.18, 22.41], [2.86, 1.77, 23.18], [2.86, 4.57, 24.14], [5.73, 4.57, 2.01], [5.73, 1.77, 2.96], [5.73, 8.17, 3.74], [5.73, 5.44, 4.73], [5.73, 2.7, 5.67], [5.73, 0.0, 6.52], [5.72, 6.35, 7.39], [5.74, 3.62, 8.35], [5.74, 0.91, 9.32], [5.7, 7.27, 10.08], [5.77, 4.47, 11.07], [5.7, 1.83, 11.88], [5.64, 8.0, 13.08], [5.7, 1.83, 14.27], [5.77, 4.47, 15.08], [5.7, 7.27, 16.07], [5.74, 0.91, 16.83], [5.74, 3.62, 17.8], [5.72, 6.35, 18.75], [5.73, 0.0, 19.62], [5.73, 2.7, 20.47], [5.73, 5.44, 21.41], [5.73, 8.18, 22.41], [5.73, 1.77, 23.18], [5.73, 4.57, 24.14], [-1.01, 1.21, 13.07]], "top_of_the_easiest_route_A": [[1.43, 5.4, 0.0], [1.43, 2.71, 1.27], [1.43, 0.0, 1.85], [1.43, 0.0, 24.29], [1.43, 2.71, 24.87], [4.3, 5.4, 0.0], [4.3, 2.71, 1.27], [4.3, 0.0, 1.85], [4.3, 0.0, 24.29], [4.3, 2.71, 24.87], [7.16, 5.4, 0.0], [7.16, 2.71, 1.27], [7.16, 0.0, 1.85], [7.16, 0.0, 24.29], [7.16, 2.71, 24.87], [0.0, 1.01, 0.0], [0.0, 7.2, 1.18], [0.0, 7.2, 24.96], [2.86, 1.01, 0.0], [2.86, 7.2, 1.18], [2.86, 7.2, 24.96], [5.73, 1.01, 0.0], [5.73, 7.2, 1.18], [5.73, 7.2, 24.96], [1.42, 6.33, 2.91], [1.42, 3.6, 3.85], [1.42, 0.87, 4.72], [1.41, 7.23, 5.58], [1.42, 4.47, 6.55], [1.41, 1.74, 7.46], [1.41, 8.1, 8.27], [1.41, 5.38, 9.2], [1.38, 2.58, 10.34], [1.38, 8.86, 10.96], [1.41, 6.31, 11.77], [1.46, 3.75, 13.1], [1.48, 6.4, 14.34], [1.51, 9.16, 14.89], [1.43, 2.73, 15.9], [1.46, 5.48, 16.92], [1.48, 8.2, 17.81], [1.46, 1.82, 18.67], [1.45, 4.56, 19.61], [1.45, 7.29, 20.56], [1.45, 0.91, 21.41], [1.45, 3.64, 22.3], [1.44, 6.35, 23.23], [4.29, 6.32, 2.91], [4.28, 3.6, 3.85], [4.28, 0.87, 4.71], [4.28, 7.23, 5.57], [4.26, 4.47, 6.55], [4.28, 1.75, 7.46], [4.28, 8.13, 8.29], [4.27, 5.36, 9.2], [4.23, 2.66, 10.24], [4.17, 9.08, 11.24], [4.25, 6.32, 11.78], [4.33, 3.67, 13.06], [4.31, 6.37, 14.34], [4.33, 9.07, 14.92], [4.38, 2.8, 16.06], [4.32, 5.47, 16.93], [4.32, 8.21, 17.81], [4.33, 1.83, 18.68], [4.32, 4.55, 19.61], [4.32, 7.29, 20.56], [4.31, 0.91, 21.41], [4.31, 3.64, 22.3], [4.3, 6.35, 23.23], [7.15, 6.32, 2.91], [7.15, 3.6, 3.85], [7.14, 0.88, 4.72], [7.14, 7.23, 5.58], [7.14, 4.47, 6.55], [7.12, 1.76, 7.46], [7.1, 8.12, 8.28], [7.11, 5.37, 9.2], [7.16, 2.67, 10.14], [7.12, 8.97, 11.05], [7.11, 6.34, 11.78], [7.18, 3.82, 13.09], [7.18, 6.44, 14.34], [7.19, 9.08, 15.06], [7.23, 2.76, 15.99], [7.2, 5.49, 16.93], [7.19, 8.19, 17.82], [7.19, 1.82, 18.67], [7.2, 4.56, 19.61], [7.18, 7.29, 20.55], [7.18, 0.91, 21.41], [7.18, 3.64, 22.3], [7.17, 6.35, 23.23], [-0.01, 4.56, 2.01], [-0.01, 1.76, 2.95], [-0.01, 8.16, 3.74], [-0.01, 5.41, 4.74], [-0.02, 2.67, 5.67], [-0.03, -0.03, 6.5], [-0.03, 6.3, 7.38], [0.01, 3.53, 8.39], [-0.05, 0.82, 9.22], [-0.07, 7.19, 10.03], [-0.04, 4.49, 11.04], [1.84, 1.37, 12.5], [0.02, 4.58, 15.08], [0.06, 7.36, 16.0], [0.06, 0.91, 16.84], [0.05, 3.64, 17.77], [0.03, 6.39, 18.75], [0.03, 0.03, 19.6], [0.02, 2.72, 20.47], [0.02, 5.46, 21.42], [0.01, 8.19, 22.4], [0.01, 1.78, 23.18], [0.01, 4.58, 24.14], [2.86, 4.56, 2.01], [2.86, 1.76, 2.95], [2.85, 8.16, 3.74], [2.85, 5.41, 4.74], [2.85, 2.66, 5.66], [2.85, -0.03, 6.48], [2.85, 6.31, 7.37], [2.81, 3.51, 8.43], [2.85, 0.84, 9.27], [2.89, 7.22, 10.03], [2.82, 4.48, 11.02], [0.04, -1.01, 13.03], [2.82, 8.03, 13.04], [3.07, 1.98, 14.32], [2.89, 4.51, 15.1], [2.9, 7.33, 16.04], [2.9, 0.94, 16.82], [2.87, 3.64, 17.78], [2.89, 6.39, 18.75], [2.89, 0.03, 19.61], [2.88, 2.72, 20.47], [2.88, 5.46, 21.42], [2.88, 8.19, 22.41], [2.87, 1.78, 23.18], [2.87, 4.58, 24.14], [5.72, 4.57, 2.01], [5.72, 1.76, 2.96], [5.72, 8.16, 3.73], [5.71, 5.4, 4.73], [5.7, 2.67, 5.66], [5.7, -0.03, 6.49], [5.69, 6.3, 7.37], [5.69, 3.56, 8.35], [5.66, 0.88, 9.36], [5.67, 7.24, 10.07], [5.72, 4.41, 11.08], [5.77, 1.79, 11.89], [5.63, 8.02, 13.0], [5.74, 1.91, 14.28], [5.81, 4.54, 15.09], [5.74, 7.32, 16.04], [5.77, 0.94, 16.82], [5.78, 3.67, 17.82], [5.75, 6.38, 18.75], [5.75, 0.03, 19.61], [5.75, 2.73, 20.47], [5.75, 5.46, 21.42], [5.74, 8.19, 22.41], [5.74, 1.78, 23.17], [5.73, 4.58, 24.14], [-0.92, 1.23, 13.05]]}, "run_times": ["search for forms and paths on the learned potential PET-MAD, 2 runs (127 to 167 atoms): 33 to 6,983 s each on 16 vCPUs (AMD EPYC, AMD EPYC 9755).", "r²SCAN relaxations of forms, paths and saddles in the DFT code, 47 runs (127 to 167 atoms): 77 to 2,441 s each on 8 vCPUs (AMD EPYC, Intel Xeon).", "search for forms and paths on the learned potential PET-MAD, 15 runs (127 to 167 atoms): 2 to 1,246 s each on 8 vCPUs (AMD EPYC, AMD EPYC 9755, Intel Xeon).", "r²SCAN single point, with a search for lower electronic states, in the DFT code, 16 runs (127 to 167 atoms): 35 to 47 s each on one H100.", "PBEsol stresses of the perfect crystal, for its lattice, in the DFT code (2 atoms): 5 s on 16 vCPUs (AMD EPYC).", "PBEsol single point, with a search for lower electronic states, in the DFT code, 5 runs (127 to 167 atoms): 22 to 25 s each on one H100.", "RPBE stresses of the perfect crystal, for its lattice, in the DFT code (2 atoms): 7 s on 16 vCPUs (AMD EPYC).", "RPBE single point, with a search for lower electronic states, in the DFT code, 6 runs (127 to 167 atoms): 18 to 33 s each on one H100.", "r²SCAN single point, with a search for lower electronic states, in the DFT code, 2 runs (128 to 168 atoms): 32 to 44 s each on one H200.", "PBEsol single point, with a search for lower electronic states, in the DFT code, 2 runs (128 to 168 atoms): 24 to 25 s each on one H200.", "RPBE single point, with a search for lower electronic states, in the DFT code (168 atoms): 22 s on one H200.", "r²SCAN relaxations of forms, paths and saddles in the DFT code, 2 runs (127 atoms): 9 to 20 s each on one H100.", "force constants on the learned potential PET-MAD, from which DFT's optimiser starts (127 atoms): 69 s on 8 vCPUs (AMD EPYC 9755)."]}